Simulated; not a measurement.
{"formula": "Pd9Cu3B5", "space_group": "P-62m", "property": "Bader charges", "method": {"name": "r²SCAN, with Bader's analysis of the density", "program": "our DFT code", "known_error": "In our tests on over 100 crystals, our DFT code's and VASP's mean charges of an element differed by 0.01 e in the median, and by about 0.3 e at most, in perchlorates, where our DFT code's match a calculation with all the electrons."}, "notes": ["A Bader charge is not an oxidation state: in a salt it's usually smaller, and in an alloy it also counts how the atoms share the space.", "Our own script averages the atoms' charges, and gives any maximum of the density on a bond between two like atoms of a non-metal or metalloid to those atoms.", "Electrons between the atoms, as in an electride, count as an atom's unless the density has a maximum there."], "values": {"mean_charges_e": {"Pd": -0.19, "Cu": 0.29, "B": 0.16}, "mean_basin_volumes_Å3": {"Pd": 14.8, "Cu": 11.4, "B": 7.2}}, "structure": {"cell": {"a": 8.972, "c": 2.923}, "sites": [["Pd", "3f", 0.1767, 0, 0], ["Pd", "6k", 0.1949, 0.7338, 0.5], ["Cu", "3f", 0.4568, 0, 0], ["B", "2c", "1/3", "2/3", 0], ["B", "3g", 0.8137, 0, 0.5]], "relaxed_in": "r²SCAN", "starting_structure": "a guess, made by putting other elements into another crystal's structure, and relaxing or resizing it with learned potentials"}, "ground_state": {"method": "r²SCAN", "program": "our DFT code", "energy_above_hull_meV_per_atom": 98, "magnetic_order": "none"}, "run_times": {"this_property": ["Our DFT code, r²SCAN single point with Bader charges (17 atoms, 612 k-points): 2.0 min on 4 vCPUs (Intel Xeon)."]}}